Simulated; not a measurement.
{"film": "amorphous In–Ga–Zn oxide (In:Ga:Zn = 2:2:1)", "defect": "an added N₂ molecule", "series": "N₂ molecules in amorphous In–Ga–Zn oxide (In:Ga:Zn = 2:2:1), from site to site", "method": "Plane-wave PAW DFT in our DFT code, at the one k-point (¼, ¼, ¼) and at the film's own fixed lattice. r²SCAN found the structures, with the middle of a smooth cutoff at 330 eV in the searches and then at 540 eV. HSE06, DD-PBE0 and HISS are single points at those structures, at 510 eV. DD-PBE0 has 1/ε∞ = 0.278 of exact exchange, by the film's calculated ε∞, and HISS is a double range-separated hybrid. An even number of electrons was relaxed without spin, and then tested for a lower magnetic state in r²SCAN, but not in the hybrids. \"HSE06, relaxed\" is no single point, but has each structure converged again in HSE06. At each charge DFT relaxed starting structures about the site. Where a first round of those gave a form of the wanted sort, with an even number of electrons, a learned potential proposed more. The lowest form of that sort was taken, which needn't be the lowest in the cell. Where hops were searched, it then settled, step by step, into any lower minimum that it reaches with its charge kept, either over less than 0.2 eV or, if that minimum is no hop away, by a way no higher than its lowest hop. The film wasn't annealed about it. Only whole, neutral N₂ was searched. The first starts lay within about 3.5 Å of the chosen O, and were followed wherever they relaxed to. No dispersion correction was added, which would lower a molecule's energy in the film. Its turning and rattling are treated as harmonic vibrations, which is crude in a wide void. A formation energy counts from the free molecule at rest. The edges are from a 2×2×2 mesh through Γ. Electrons that spread over more than a quarter of the atoms are the band's, and give no value. Atoms' charges and spins, lengths and harmonic wavenumbers are r²SCAN's, the last with all but the defect's own atoms held. A free energy adds the ideal gases, those atoms' modes and an O₂'s spin states, less the chosen O's three modes for each O of the film that those atoms include or replace, and no other change in the film's vibrations or edges. To see whether the glass itself had relaxed, each of r²SCAN's forms was undone and relaxed, which can miss a gain. A form one hop away wasn't, and may include one. It's the end of a hop that was recorded, and others may end lower. In, Ga and Zn count as bonded to O, F or N within 2.65, 2.35 and 2.5 Å, and to Cl within 0.35 more. Two anions are bonded within 2.1 Å, or 2.3 with Cl. A metal's count of O leaves out an added O₂. Its bond to O is broken or made if it passes that length by 0.15 Å on both sides. Coordinates are in Å from the middle of the defect's anions, or from the O that has most of a lone hole, as are a form's distances to the chosen site and to other forms. The film's change leaves out any atom that is added or taken out, with its bonds.", "film's_making": "The film is modelled by 8 cubic, periodic and stoichiometric cells of 168 atoms, with no surface and no hydrogen of their own. A learned potential cooled each from a melt, at 10 K/ps from 1,900 to 700 K, at no pressure. r²SCAN relaxed the cells to zero pressure, though a cube keeps a shear stress of about 1 GPa, and aged them: it put a vacancy (neutral, and +2) or a proton at each O, or a hydride beside each metal atom, relaxed, undid that and relaxed again, and kept any form that was over 0.04 eV lower with no O–O or metal–metal bond. A wider search can still find lower ones. A sputtered or ALD film isn't made so, and its structure may differ.", "known_errors": "At 30 sites of ten such defects in three compositions, r²SCAN's search was repeated with up to twice the starts and other random shakes. Of their 55 forms, 51 kept their energy within 0.05 eV. The other four differed by 0.3 to 0.5 eV (20 to 35% of r²SCAN's mean gap), two each way, so a search can miss a lower form. In cells four times as large, relaxed again in r²SCAN at the lower cutoff and with no new search, 55 formation energies moved by 0.13 eV, and 39 levels by 0.12 (root mean squares; both about 9% of that gap). Those of charged added O, of two holes and of two trapped electrons moved by up to 0.5. At the same structures, 16 r²SCAN levels differed in VASP by 0.04 eV, and 47 formation energies by 0.08 (root mean squares; 3 and 6% of that gap).", "lab_check": "No energy or level of this defect in an amorphous film was compared with a measurement, so those and their trends with composition are unchecked.", "cell": {"atoms": "In28 Ga28 Zn14 O98", "side_Å": 12.98, "film's_density_g/cm³": 5.88}, "site": "cell 8, site 142, an O that was chosen beside its cell's widest void", "cell's_gap_eV": {"r²SCAN": 1.27, "HSE06": 2.41, "DD-PBE0": 3.39, "HISS": 3.33, "HSE06, relaxed": 2.46}, "charges": [{"charge": "0", "starting_structures": "27", "it_is": "an N₂ molecule", "bonds": ["N–N at 1.095 Å"], "its_anions": [{"atom": "N", "its_metals_(and_how_many_O_each_has)": "none", "Bader_charge_e": -0.1}, {"atom": "N", "its_metals_(and_how_many_O_each_has)": "none", "Bader_charge_e": -0.02}], "from_the_chosen_site_Å": 2.53, "film's_change": {"furthest_move": "O by 0.21 Å"}, "its_own_atoms'_wavenumbers_cm⁻¹": [2367, 314, 259, 213, 201, 177], "formation_energy_eV": {"r²SCAN": 1.1, "HSE06": 1.54, "DD-PBE0": 1.51, "HISS": 1.47, "HSE06, relaxed": 1.53}, "to_add_for_a_free_energy_eV": {"against": "1 bar of N₂", "100 °C": 0.63}}], "note_on_the_runs": "A run of rough relaxations has up to four, with the time of all and the steps of the longest.", "run_times": ["rough r²SCAN relaxations of a search, in our DFT code, 8 runs (168 to 170 atoms): 112 to 2,357 s each on 4 vCPUs (AMD EPYC, Intel Xeon).", "relaxations with a learned potential, and not DFT (170 atoms): 6 s on one shared H100.", "r²SCAN relaxation and single point, in our DFT code, 2 runs (168 to 170 atoms): 204 to 518 s each on 8 vCPUs (AMD EPYC, Intel Xeon).", "single points in HSE06, DD-PBE0, HISS, with the search for lower states, in our DFT code (170 atoms): 49 s on one H100.", "HSE06 relaxation and single point, in our DFT code (170 atoms): 33 s on one H100.", "r²SCAN force constants by finite differences, in our DFT code, 2 runs (168 to 170 atoms): 192 to 329 s each on 8 vCPUs (AMD EPYC).", "the molecule N₂ in each method, with its modes, in our DFT code (2 atoms): 272 s on 8 vCPUs (Intel Xeon).", "rough r²SCAN relaxations of a search, in our DFT code (168 atoms): 38 s on 8 vCPUs (AMD EPYC).", "single points in HSE06, DD-PBE0, HISS, with the search for lower states, in our DFT code (168 atoms): 41 s on one H200.", "HSE06 relaxation and single point, in our DFT code (168 atoms): 28 s on one H200.", "single points in r²SCAN, HSE06, DD-PBE0, HISS, with the search for lower states, in our DFT code (168 atoms): 121 s on one H200.", "single points in HSE06, with the search for lower states, in our DFT code (168 atoms): 41 s on one H200."]}